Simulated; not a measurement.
{"material": "Fd-3m Si(110) on P2/c Lu₂WO₆(001)", "family": "junctions of semiconductors and insulators", "design": {"substrate": "Lu2WO6", "film": "Si", "fit": 1}, "method": "One abrupt interface between two stoichiometric slabs in vacuum, at 0 K, with the film strained to the substrate. Indices are on the axes of each space group's standard setting. Each crystal was relaxed beforehand in r²SCAN+rVV10 in VASP. The learned potential PET-MAD ranked its faces and endings, and with D3 chose the arrangement, and but for magnetic metals and some other magnets set the film's thinning and inner displacements and each slab's far face, which DFT holds as they are. r²SCAN+rVV10 in our DFT code (PAW, 480 eV, dipole correction) relaxed up to 6 Å on each side of the interface, and the same atoms of each slab alone, for up to three pairs of endings. The values are those of the pair with the highest work of separation less the cost of its two cuts, which is the potential's less what the bare slabs gain in DFT. Band edges are those of the unstrained bulk crystals in HSE06, plus any spin–orbit shift from r²SCAN in VASP, lined up by the atoms' potentials in each slab's middle, and followed to the interface along any field there.", "check_against_measurements": {"summary": "The valence offsets were compared with published measurements on 103 pairs, whatever face was measured, and the conduction offsets on 40, many of them derived from measured gaps. They were 0.91 and 0.93 eV off (root mean square). Half of the valence offsets were within 0.38 eV, but 19 missed by over 1 eV, and the worst by 3.9 eV. Sorted afterwards, those with a face that is said to be made neutral by a partly filled plane, or with a warning of a field, did no better than predicting no change, and those with a gap of over 6 eV were about 1.2 eV off. The work and the dipole are unchecked. About a fifth of the library was added after this comparison: most of its magnets, ordered alloys and semimetals, every crystal of over 24 atoms, and those with Pr, Nd or a noble gas.", "properties": {"valence offset": {"bar": "missed, with a mean error in a change of 0.92 eV, against a bar of 0.35 and 1.76 for predicting no change", "least_change_taken_as_resolved": "0.95 eV"}, "conduction offset": {"bar": "missed, with a mean error in a change of 0.70 eV, against a bar of 0.35 and 1.42 for predicting no change", "least_change_taken_as_resolved": "0.95 eV"}}}, "known_limit": "Where our DFT code holds a lanthanide's 4f shell in the core, it uses pslibrary's PAW files with an added f projector. That projector was set by agreement with VASP, so a repeat in VASP isn't wholly independent. Our DFT code often warns that a k-mesh, which is shifted off Γ, lacks the crystal's symmetry. For 107 bulk crystals with that warning, the HSE06 gaps were within 0.1 eV of VASP's. Its effect on the slabs is untested.", "warnings": ["The 4f electrons of Lu are held in the core, as for a trivalent atom, by pslibrary's PAW files with an added f projector that was set by agreement with VASP.", "Only those faces of Lu₂WO₆ that have small cells were tried, so it may have one of lower energy.", "Nothing tests how far the two crystals would react in time, or whether this interface could be grown. Other faces, endings or oxygen contents can give very different values."], "caution": "Some of these results are doubtful; see the notes after them.", "substrate": {"formula": "Lu2WO6", "space_group": "P2/c", "lattice_lengths_A": [7.454, 5.209, 11.105], "face": "(001)", "cells_in_the_ending": 1, "outer_planes_before_relaxing": "LuO₂, WO₂ at 0.6 Å, Lu₂O₂ at 2.0 Å, O₂ at 2.4 Å", "on_the_relaxed_bare_face": "each element's outermost atom lies at a depth of 0.0 Å for O, 0.3 Å for Lu and 0.7 Å for W", "hse06_gap_eV": 4.74, "r2scan_rvv10_gap_without_spin_orbit_coupling_eV": 3.73, "spin_orbit_coupling_included": true, "bare_ionisation_energy_eV": 7.8, "bare_electron_affinity_eV": 3.05}, "film": {"formula": "Si", "space_group": "Fd-3m", "lattice_lengths_A": [5.431, 5.431, 5.431], "face": "(110)", "cells_in_the_ending": 1, "outer_planes_before_relaxing": "Si₂, Si₂ at 1.9 Å", "note": "The lattice lengths are the unstrained crystal's, and the bare levels the strained film's.", "hse06_gap_eV": 1.12, "r2scan_rvv10_gap_without_spin_orbit_coupling_eV": 0.72, "spin_orbit_coupling_included": false, "bare_ionisation_energy_eV": 5.46, "bare_electron_affinity_eV": 4.35}, "fit": "2 cells of Si(110) on 1 of Lu₂WO₆(001), with [001] along [010], in 38.8 Å² and 124 atoms; the film is strained by −2.9% and −4.1% in the plane and +2.5% along its normal", "values": {"valence_offset_eV": 3.77, "conduction_offset_eV": 0.14, "work_of_separation_J_per_m2": 2.03, "shortest_distance_across_A": 1.67, "interface_dipole_eV": 1.44, "alignment": "between types I and II, as the two conduction edges are nearly level"}, "standard_errors": {}, "definitions": {"valence_offset_eV": "The film's valence edge less the substrate's.", "conduction_offset_eV": "The film's conduction edge less the substrate's.", "work_of_separation_J_per_m2": "The energy to part the interface into two relaxed slabs, with the film still strained.", "shortest_distance_across_A": "The shortest distance between an atom of the substrate and one of the film.", "interface_dipole_eV": "How far joining raises the film's levels against the substrate's, from where a common vacuum level puts them."}, "search": ["the learned potential PET-MAD, with D3's dispersion, relaxed 32 placings of 2 pairs of endings, and has a work of separation of 2.08 J/m² for this one", "Lu₂WO₆ ends, before relaxing and in one cell of its face, in LuO₂, WO₂ at 0.6 Å, Lu₂O₂ at 2.0 Å, O₂ at 2.4 Å", "Si ends, before relaxing and in one cell of its face, in Si₂, Si₂ at 1.9 Å", "the far face of Si, away from the interface, is capped with hydrogen, which the count of atoms includes"], "other_endings": ["in the same DFT with Lu₂WO₆ ending in O, LuO at 1.3 Å, WO₂ at 1.7 Å, Lu₂O₂ at 3.1 Å (the cut goes through a plane of LuO₂, and leaves it partly filled, with O), which ranks 0.15 J/m² behind: valence offset +4.10 eV, conduction offset +0.47 eV, dipole +1.47 eV and work of separation 1.81 J/m², with a bare ionisation energy of 8.09 eV for Lu₂WO₆ and Si–O nearest across (its joined cell's furthest atom, of O, moved 0.80 Å; less sure, for states deep in a bare slab's gap)"], "bonding": "shortest distance across 1.67 Å (Si–O, the film's atom first); contacts within 1.17 times their covalent radii and 0.7 Å of both atoms' shortest: Si–O 5.2 per nm² at 1.67–1.72 Å, Si–W 2.6 per nm² at 2.60 Å, Si–Lu 2.6 per nm² at 2.76 Å", "structure": {"cell_A": [[5.209, 0.0, 0.0], [0.0, 7.454, 0.0], [0.0, 0.0, 60.48]], "symbols": "O O Lu O W O O O Lu Lu O O W O O Lu O O O O Lu O W O O O Lu Lu O O W O O Lu O O O O Lu O W O O O Lu Lu O O W O O Lu O O O O Lu O W O O O Lu Lu O O W O O Lu O O Si Si Si Si Si Si Si Si Si Si Si Si Si Si Si Si Si Si Si Si Si Si Si Si H H Si Si Si Si Si Si Si Si Si Si Si Si Si Si Si Si Si Si Si Si Si Si Si Si H H", "substrate_atoms": 72, "positions_from_the_learned_potential_A": [[3.69, 3.15, 8.02], [5.04, 6.75, 7.92], [1.86, 3.94, 8.16], [2.34, 6.14, 8.18], [1.25, 0.18, 8.56], [1.17, 1.78, 7.78], [0.28, 4.49, 9.68], [2.74, 0.7, 9.79], [4.2, 2.48, 9.9], [3.92, 6.09, 9.81], [2.71, 4.09, 10.22], [0.21, 0.38, 10.14], [1.25, 4.48, 11.46], [0.75, 2.71, 11.43], [2.4, 6.12, 11.52], [1.68, 0.71, 11.82], [5.02, 5.59, 11.85], [3.38, 2.05, 12.13], [1.82, 4.29, 13.22], [0.17, 0.74, 13.41], [3.57, 5.61, 13.51], [2.8, 0.18, 13.78], [3.93, 1.84, 13.88], [4.48, 3.6, 13.88], [5.02, 5.97, 15.09], [2.5, 2.25, 15.13], [0.96, 3.88, 15.35], [1.24, 0.15, 15.35], [2.5, 5.51, 15.56], [5.02, 1.79, 15.61], [3.93, 5.92, 16.82], [4.48, 4.16, 16.82], [2.8, 0.12, 16.92], [3.57, 2.15, 17.19], [0.17, 7.02, 17.29], [1.82, 3.47, 17.48], [3.39, 5.72, 18.59], [5.04, 2.17, 18.77], [1.64, 7.04, 18.88], [2.41, 1.61, 19.15], [1.28, 3.27, 19.24], [0.73, 5.03, 19.24], [0.19, 7.4, 20.45], [2.7, 3.68, 20.5], [4.25, 5.31, 20.71], [3.97, 1.58, 20.71], [2.7, 6.94, 20.93], [0.19, 3.22, 20.97], [1.28, 7.35, 22.18], [0.73, 5.59, 22.18], [2.41, 1.55, 22.28], [1.64, 3.58, 22.55], [5.04, 0.99, 22.66], [3.39, 4.9, 22.84], [1.81, 7.16, 23.97], [0.18, 3.64, 24.18], [3.54, 1.02, 24.22], [2.82, 3.05, 24.55], [3.94, 4.71, 24.6], [4.47, 6.47, 24.61], [5.04, 1.48, 25.85], [2.46, 5.12, 25.87], [0.92, 6.75, 26.09], [1.31, 3.09, 26.16], [2.46, 0.95, 26.35], [4.98, 4.66, 26.38], [3.96, 1.45, 27.46], [4.39, 7.06, 27.43], [3.03, 3.02, 27.73], [3.43, 5.21, 27.86], [0.5, 2.36, 28.14], [1.58, 6.22, 28.42], [3.18, 4.47, 51.54], [1.83, 6.33, 51.54], [0.58, 6.33, 49.57], [4.43, 4.46, 49.57], [3.18, 4.46, 47.61], [1.84, 6.33, 47.61], [0.58, 6.32, 45.65], [4.44, 4.46, 45.65], [3.18, 4.46, 43.69], [1.84, 6.32, 43.69], [0.58, 6.32, 41.72], [4.44, 4.46, 41.72], [3.18, 4.46, 39.75], [1.84, 6.32, 39.75], [0.58, 6.32, 37.78], [4.44, 4.46, 37.78], [3.18, 4.46, 35.81], [1.84, 6.32, 35.81], [0.57, 6.32, 33.85], [4.45, 4.44, 33.89], [3.16, 4.49, 31.97], [1.82, 6.36, 31.88], [0.69, 6.39, 29.81], [4.61, 4.53, 30.25], [4.12, 4.47, 52.7], [0.9, 6.33, 52.7], [3.18, 0.74, 51.54], [1.83, 2.6, 51.54], [0.58, 2.6, 49.57], [4.43, 0.74, 49.57], [3.18, 0.74, 47.61], [1.84, 2.6, 47.61], [0.58, 2.6, 45.65], [4.44, 0.73, 45.65], [3.18, 0.73, 43.69], [1.84, 2.59, 43.69], [0.58, 2.6, 41.72], [4.44, 0.73, 41.72], [3.18, 0.73, 39.75], [1.84, 2.59, 39.75], [0.58, 2.6, 37.78], [4.44, 0.73, 37.78], [3.18, 0.73, 35.81], [1.84, 2.59, 35.81], [0.62, 2.6, 33.78], [4.47, 0.75, 33.88], [3.19, 0.73, 31.95], [1.86, 2.59, 31.74], [0.39, 2.53, 29.84], [4.29, 0.68, 29.93], [4.12, 0.74, 52.7], [0.9, 2.6, 52.7]], "relaxed_positions_A": [[3.69, 3.15, 8.02], [5.04, 6.75, 7.92], [1.86, 3.94, 8.16], [2.34, 6.14, 8.18], [1.25, 0.18, 8.56], [1.17, 1.78, 7.78], [0.28, 4.49, 9.68], [2.74, 0.7, 9.79], [4.2, 2.48, 9.9], [3.92, 6.09, 9.81], [2.71, 4.09, 10.22], [0.21, 0.38, 10.14], [1.25, 4.48, 11.46], [0.75, 2.71, 11.43], [2.4, 6.12, 11.52], [1.68, 0.71, 11.82], [5.02, 5.59, 11.85], [3.38, 2.05, 12.13], [1.82, 4.29, 13.22], [0.17, 0.74, 13.41], [3.57, 5.61, 13.51], [2.8, 0.18, 13.78], [3.93, 1.84, 13.88], [4.48, 3.6, 13.88], [5.02, 5.97, 15.09], [2.5, 2.25, 15.13], [0.96, 3.88, 15.35], [1.24, 0.15, 15.35], [2.5, 5.51, 15.56], [5.02, 1.79, 15.61], [3.93, 5.92, 16.82], [4.48, 4.16, 16.82], [2.8, 0.12, 16.92], [3.57, 2.15, 17.19], [0.17, 7.02, 17.29], [1.82, 3.47, 17.48], [3.39, 5.72, 18.59], [5.04, 2.17, 18.77], [1.64, 7.04, 18.88], [2.41, 1.61, 19.15], [1.28, 3.27, 19.24], [0.73, 5.03, 19.24], [0.19, 7.4, 20.45], [2.7, 3.68, 20.5], [4.25, 5.31, 20.71], [3.97, 1.58, 20.71], [2.7, 6.94, 20.93], [0.19, 3.22, 20.97], [1.28, 7.35, 22.18], [0.73, 5.59, 22.18], [2.41, 1.55, 22.28], [1.64, 3.58, 22.55], [5.04, 0.99, 22.66], [3.39, 4.9, 22.84], [1.81, 7.16, 23.95], [0.19, 3.62, 24.15], [3.55, 1.0, 24.23], [2.81, 3.04, 24.52], [3.94, 4.69, 24.61], [4.46, 6.46, 24.61], [5.04, 1.43, 25.83], [2.43, 5.11, 25.84], [0.9, 6.76, 26.09], [1.3, 3.05, 26.13], [2.45, 0.96, 26.29], [4.96, 4.63, 26.34], [3.93, 1.43, 27.46], [4.38, 7.02, 27.37], [3.0, 3.02, 27.68], [3.4, 5.2, 27.8], [0.46, 2.34, 28.07], [1.58, 6.23, 28.32], [3.17, 4.51, 51.5], [1.82, 6.37, 51.5], [0.57, 6.37, 49.53], [4.43, 4.5, 49.54], [3.17, 4.5, 47.57], [1.83, 6.37, 47.57], [0.57, 6.36, 45.61], [4.43, 4.5, 45.61], [3.17, 4.5, 43.65], [1.83, 6.36, 43.65], [0.57, 6.36, 41.68], [4.43, 4.5, 41.68], [3.17, 4.5, 39.71], [1.83, 6.36, 39.71], [0.57, 6.36, 37.74], [4.43, 4.5, 37.74], [3.17, 4.5, 35.78], [1.83, 6.36, 35.78], [0.56, 6.35, 33.79], [4.43, 4.47, 33.85], [3.16, 4.53, 31.91], [1.82, 6.39, 31.81], [0.71, 6.41, 29.74], [4.63, 4.54, 30.18], [4.11, 4.51, 52.66], [0.89, 6.37, 52.66], [3.17, 0.78, 51.5], [1.82, 2.64, 51.5], [0.57, 2.64, 49.53], [4.43, 0.78, 49.54], [3.17, 0.78, 47.57], [1.83, 2.64, 47.57], [0.57, 2.64, 45.61], [4.43, 0.77, 45.61], [3.17, 0.77, 43.65], [1.83, 2.64, 43.65], [0.57, 2.64, 41.68], [4.43, 0.77, 41.68], [3.17, 0.77, 39.71], [1.83, 2.64, 39.71], [0.57, 2.64, 37.74], [4.43, 0.77, 37.74], [3.17, 0.77, 35.78], [1.83, 2.64, 35.78], [0.63, 2.65, 33.73], [4.47, 0.79, 33.85], [3.18, 0.77, 31.93], [1.86, 2.63, 31.68], [0.39, 2.53, 29.78], [4.3, 0.66, 29.92], [4.11, 0.78, 52.66], [0.89, 2.64, 52.66]], "largest_force_eV_per_A": 0.056}, "notes_on_the_results": {"warnings": ["Alone, the slab of Si has states deep in its gap, as a face that isn't fully reconstructed does. Its bare levels, the dipole and the work may therefore be far from a real surface's, and so may the line-up where the crystals hardly bond."]}, "run_times": ["structure search with the learned potential PET-MAD and D3 (124 atoms): 437 s on 16 vCPUs (AMD EPYC).", "r²SCAN+rVV10 potentials and edges of a bulk crystal in our DFT code (36 atoms): 31 s on 16 vCPUs (AMD EPYC).", "HSE06 band edges of a bulk crystal in our DFT code (36 atoms): 98 s on 60 vCPUs (AMD EPYC).", "r²SCAN+rVV10 potentials and edges of a bulk crystal in our DFT code (2 atoms): 5 s on 16 vCPUs (Intel Xeon).", "HSE06 band edges of a bulk crystal in our DFT code (2 atoms): 6 s on 16 vCPUs (Intel Xeon).", "r²SCAN+rVV10 relaxation of a slab in our DFT code, 4 runs (72 to 124 atoms): 168 to 951 s each on 16 vCPUs (AMD EPYC).", "r²SCAN+rVV10 single point of a slab in our DFT code, 4 runs (72 to 124 atoms): 75 to 1,115 s each on 16 vCPUs (AMD EPYC, Intel Xeon).", "r²SCAN+rVV10 relaxation of a slab in our DFT code (52 atoms): 67 s on 16 vCPUs (Intel Xeon).", "r²SCAN+rVV10 single point of a slab in our DFT code (52 atoms): 22 s on 16 vCPUs (AMD EPYC)."]}